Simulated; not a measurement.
{"property": "nucleation of a metal on a surface: a small cluster, flat against heaped", "metal": "Mg", "atoms": 5, "substrate": "hydroxylated monoclinic HfO₂(-111), with 2.3 terminal OH and 2.3 bridging OH per nm²", "series": ["Mg clusters on hydroxylated monoclinic HfO₂(-111), with 2.3 terminal OH and 2.3 bridging OH per nm², by the number of atoms", "Clusters of 5 atoms on hydroxylated monoclinic HfO₂(-111), with 2.3 terminal OH and 2.3 bridging OH per nm², by the metal", "Clusters of 5 Mg atoms, by the substrate"], "slab": "The slab was cut from the bulk crystal, with 3 trilayers, of which the lowest is held. Water was split on it, at places that were sought with the learned potential PET-MAD and ranked in r²SCAN+rVV10. Its back has the same ending, which is held too. Its cell has 126 atoms. A terminal OH can lean over to bridge two Hf at almost no change of energy, so an adsorbate can move it. On the like face of ZrO₂ every OH is bridging.", "method": "Plane-wave PAW DFT, with a dipole correction, a 2×2 k-mesh and 0.03 eV of Gaussian smearing, from which the energies are extrapolated to none. r²SCAN+rVV10 (cutoff 570 eV) chose the structures. PBEsol (510 eV) and rev-vdW-DF2 (510 eV) relaxed those again wherever they give a value, with no wider search. All are on r²SCAN+rVV10's lattice. In the DFT code each final energy had a search for lower electronic states with collinear spins, which doesn't try every magnetic order. There is no spin–orbit, zero-point or thermal term, and no vibrations were calculated. The free atom is in each method's lowest state, which needn't be the real atom's.", "search": "The learned potentials PET-MAD-S v1.6.0 and PET-OMat-S v1.0.0 (with D3) and a third one relaxed 470 random, grown and altered starts, and any that split or came within 4.3 Å of its periodic image was dropped. r²SCAN+rVV10 at 450 eV on a 1×1 k-mesh shifted off Γ began to relax 29 of their low structures, and went on with 8, of which 3 had the full settings. A potential also chose some of the relaxations' steps, but every structure here ends on DFT's own forces (at most 0.06 eV/Å, or 0.08 in the other relaxed methods).", "definitions": "A cluster is heaped if an atom sits on top of others, or stands over 1.2 Å above one and clearly further from the slab, so an upright one counts. Any other is called flat, and can be tilted, puckered or even three-dimensional. Either may be a saddle. One under which a bond of the slab has parted counts apart, as reacted. Reactions, alloying and defects weren't searched for. But for their difference, the energies are of the lower of flat and heaped, and a positive binding is a gain.", "known_errors": "This method missed our own marks against measurements. In r²SCAN+rVV10, dimers' binding on metals had a median error of 47% (0.09 eV; always guessing the measured median gives 34%), too strong in 6 of 14, with the right sign in 10 of 11 changes over 0.1 eV. Lone atoms' binding, nearly all on metals, had a median error of 26% (0.53 eV; always guessing the measured median gives 15%), too strong in 21 of 26, with the right sign in 48 of 62 changes over 0.1 eV. Whether the flat cluster of six is the lower gave the observed wetting in 50 of 59 pairs, and wrongly said 'wets' in 9 and 'does not wet' in 0, while guessing that metals alone are wetted gets 50. No nitride, silica or passivated face was among these. A search of twice the effort from another seed, on 25 random pairs of this sort, ended over 0.1 eV lower for 8 of 129 structures and as much higher for 1 (by at most 1.2 eV, or 11% of that one's binding against free atoms). It found 6 forms that the first hadn't, and missed 3. With a denser mesh (and a metal one layer thicker) or a wider sheet, the binding per atom of 12 clusters of four against free atoms moved by at most 0.09 eV (2%). Heaped less flat moved by at most 0.11 eV (10% of its mean size), but for one case whose new search missed the lowest heap, by 2.0 eV.", "doubts": ["Some of these results are doubtful; see the notes after them."], "energies_eV": {"heaped less flat, for the whole cluster (positive if flat is lower)": {"r²SCAN+rVV10": -0.03, "PBEsol": 0.0, "rev-vdW-DF2": 0.14}, "binding per atom, against lone adatoms": {"r²SCAN+rVV10": 0.35, "PBEsol": 0.36, "rev-vdW-DF2": 0.26}, "binding of the last atom, against a lone adatom": {"r²SCAN+rVV10": 0.2, "PBEsol": 0.21, "rev-vdW-DF2": 0.12}, "energy per atom over the bulk metal": {"r²SCAN+rVV10": 0.62, "PBEsol": 0.7, "rev-vdW-DF2": 0.54}, "binding per atom, against free atoms": {"r²SCAN+rVV10": 1.2, "PBEsol": 1.01, "rev-vdW-DF2": 0.83}, "binding against two clusters, of 3 and 2 atoms": {"r²SCAN+rVV10": 0.1, "PBEsol": 0.47, "rev-vdW-DF2": 0.33}}, "agreement_on_the_sign": {"heaped less flat, for the whole cluster (positive if flat is lower)": "too close to tell, as a value is within 0.05 eV of zero", "binding per atom, against lone adatoms": "all 3 methods agree"}, "structures_in_r²SCAN+rVV10": {"surface_cell_ang": [[11.87, 0.0], [-4.94, 11.03]], "flat": {"shape": "planar", "raised_atoms": 0, "distances_between_neighbours_ang": [2.88, 2.93, 3.18, 3.21, 3.32, 3.41, 3.67], "each_atom's_nearest_in_the_slab_ang": ["O 2.00, O 2.05", "O 1.99", "O 2.07, H 2.31", "O 2.12", "O 2.10"], "heights_over_the_clean_slab's_highest_atom_but_H_ang": [0.69, 0.72, 1.33, 0.96, 0.9], "largest_move_of_a_slab_atom_but_H_ang": 0.44, "atoms'_Hirshfeld_moments_muB": [0.0, 0.1, -0.1, 0.1, -0.1], "moment_of_the_cell_muB": 0.0, "highest_filled_and_lowest_empty_level_on_the_mesh_from_the_vacuum_eV": [-3.59, -2.88], "binding_within_the_cluster_lifted_off_and_frozen_eV": 1.23, "binding_of_that_frozen_cluster_to_the_slab_eV": 4.73, "distance_to_its_periodic_image_ang": 6.3, "atoms_from_its_middle_ang": ["Mg -2.12 0.93 -0.23", "Mg 0.47 -0.91 -0.20", "Mg 0.50 1.96 0.41", "Mg 3.44 0.75 0.04", "Mg -2.30 -2.73 -0.02"], "nearest_slab_atoms_ang": ["O 1.52 -2.49 -0.79", "O -4.02 1.03 -0.82", "O -1.91 0.98 -2.27", "O 0.92 2.26 -1.59", "O -2.71 -2.54 -2.07", "O 3.54 1.17 -2.04", "H 1.47 3.10 -1.34", "O 0.60 -0.45 -2.49", "H 2.41 -2.56 -0.41", "H -4.85 1.20 -0.34", "Hf -1.59 -4.44 -2.52", "Hf 4.66 -0.75 -2.50", "O 2.08 4.41 -0.95", "Hf -1.44 -1.02 -2.81", "Hf 1.70 -2.32 -2.89", "Hf -3.97 1.38 -2.90", "Hf -0.95 3.00 -2.51", "O -0.31 -2.83 -2.80", "H -5.00 -1.00 -0.97"]}, "heaped": {"shape": "three-dimensional", "raised_atoms": 1, "distances_between_neighbours_ang": [2.87, 2.88, 2.96, 2.99, 3.1, 3.34, 3.38], "each_atom's_nearest_in_the_slab_ang": ["O 2.00, O 2.20", "O 1.97, O 2.18", "O 2.09", "O 1.99", "H 2.55"], "heights_over_the_clean_slab's_highest_atom_but_H_ang": [0.42, 0.72, 0.94, 0.95, 2.22], "largest_move_of_a_slab_atom_but_H_ang": 1.54, "atoms'_Hirshfeld_moments_muB": [0.0, 0.1, 0.4, 0.1, 0.3], "moment_of_the_cell_muB": 2.0, "highest_filled_and_lowest_empty_level_on_the_mesh_from_the_vacuum_eV": [-3.26, -2.71], "binding_within_the_cluster_lifted_off_and_frozen_eV": 1.27, "binding_of_that_frozen_cluster_to_the_slab_eV": 4.72, "distance_to_its_periodic_image_ang": 6.9, "atoms_from_its_middle_ang": ["Mg 1.12 -2.79 -0.63", "Mg -1.49 -1.63 -0.33", "Mg -1.44 1.74 -0.11", "Mg 1.27 2.70 -0.10", "Mg 0.54 -0.03 1.17"], "nearest_slab_atoms_ang": ["O -3.32 -1.88 -1.01", "O 3.07 2.77 -0.95", "O 2.52 -4.15 -1.03", "O -1.40 2.09 -2.18", "O -1.20 -1.69 -2.49", "O 1.52 -0.88 -1.65", "O 1.22 -3.12 -2.98", "H 1.90 -0.28 -0.97", "H 3.84 2.38 -0.54", "H -4.02 -2.50 -0.77", "H 3.08 -4.65 -0.43", "O 1.10 1.81 -2.71", "Hf -0.81 -3.76 -2.84", "Hf -0.26 0.26 -2.64", "H -4.42 2.31 -0.99", "Hf -0.10 3.70 -2.81", "Hf -3.25 -1.31 -3.02", "Hf 2.53 -1.56 -3.39", "O 1.90 4.22 -3.04", "H 1.68 5.92 -1.08"]}}, "lone_adatom": {"binding_against_the_free_atom_eV": {"r²SCAN+rVV10": 0.85, "PBEsol": 0.65, "rev-vdW-DF2": 0.57}, "in_r²SCAN+rVV10": {"each_atom's_nearest_in_the_slab_ang": ["O 1.99, O 2.17"], "heights_over_the_clean_slab's_highest_atom_but_H_ang": [0.75], "largest_move_of_a_slab_atom_but_H_ang": 0.37, "bader_charge_e": 0.84, "atoms'_Hirshfeld_moments_muB": [-0.3], "moment_of_the_cell_muB": 0.0, "highest_filled_and_lowest_empty_level_on_the_mesh_from_the_vacuum_eV": [-3.69, -2.44]}}, "free_atom's_unpaired_electrons": {"r²SCAN+rVV10": 0.0, "PBEsol": 0.0, "rev-vdW-DF2": 0.0, "HSE06+D3(BJ)": 0.0}, "bulk_metal_cohesive_energy_eV": {"r²SCAN+rVV10": 1.82, "PBEsol": 1.72, "rev-vdW-DF2": 1.37}, "clean_slab_in_r²SCAN+rVV10": {"band_edges_from_the_vacuum_on_a_2x2_mesh_through_Gamma_eV": [-7.01, -2.15]}, "other_runs": "Those of the lone adatom, the clean slab and the other references are in this pair's record of two atoms, and each smaller cluster's in its own.", "notes_on_the_results": {"doubts": ["Under the heaped cluster of 4, a slab atom over 4.5 Å away moved by 1.7 Å, so its energy may include a change of the surface itself."]}, "run_times": ["relaxations with a learned potential, and not DFT, 5 runs (131 atoms): 1 to 38 s each on one shared H100.", "search for a cluster's structures on the learned potential PET-MAD-S v1.6.0 (131 atoms): 1,056 s on 8 vCPUs (AMD EPYC).", "search for a cluster's structures on the learned potential PET-OMat-S v1.0.0 (131 atoms): 1,016 s on 8 vCPUs (AMD EPYC).", "r²SCAN+rVV10 points of a first look at a cluster, in the DFT code, 10 runs (131 atoms): 15 to 25 s each on one H100.", "r²SCAN+rVV10 points of a first look at a cluster (first steps chosen on PET-MAD-S v1.6.0, corrected to them), in the DFT code, 10 runs (131 atoms): 26 to 46 s each on one H100.", "r²SCAN+rVV10 points of a first look at a cluster (first steps chosen on PET-OMat-S v1.0.0, corrected to them), in the DFT code, 9 runs (131 atoms): 24 to 37 s each on one H100.", "r²SCAN+rVV10 points that relax a cluster, in the DFT code, 3 runs (131 atoms): 16 to 28 s each on one H100.", "r²SCAN+rVV10 points that relax a cluster (first steps chosen on PET-OMat-S v1.0.0, corrected to them), in the DFT code, 2 runs (131 atoms): 39 to 53 s each on one H100.", "r²SCAN+rVV10 points that relax a cluster (first steps chosen on PET-MAD-S v1.6.0, corrected to them), in the DFT code, 3 runs (131 atoms): 39 to 55 s each on one H100.", "r²SCAN+rVV10 points that relax a cluster, with the search for lower states, in the DFT code (131 atoms): 131 s on one H100.", "r²SCAN+rVV10 points that relax a cluster, with the search for lower states (first steps chosen on PET-OMat-S v1.0.0, corrected to them), in the DFT code (131 atoms): 89 s on one H100.", "r²SCAN+rVV10 points that relax a cluster, with the search for lower states (first steps chosen on PET-MAD-S v1.6.0, corrected to them), in the DFT code (131 atoms): 228 s on one H100.", "PBEsol points that relax a cluster, with the search for lower states, in the DFT code (131 atoms): 56 s on one H100.", "rev-vdW-DF2 points that relax a cluster, with the search for lower states, in the DFT code (131 atoms): 66 s on one H100.", "r²SCAN+rVV10 single points of a cluster lifted off its slab, with the search for lower states, in the DFT code, 2 runs (5 atoms): 10 to 26 s each on one H100.", "PBEsol points that relax a cluster, with the search for lower states (first steps chosen on PET-MAD-S v1.6.0, corrected to them), in the DFT code (131 atoms): 116 s on one H100.", "rev-vdW-DF2 points that relax a cluster, with the search for lower states (first steps chosen on PET-MAD-S v1.6.0, corrected to them), in the DFT code (131 atoms): 67 s on one H100."]}